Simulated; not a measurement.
{"subject": "a clean grain boundary", "material": "Ge (diamond)", "boundary": "Σ11 (77-1)/(-5-57)[1-10] asymmetric tilt boundary", "method": "Plane-wave PAW DFT in our DFT code, at 0 K, without vibrations or spin–orbit coupling. The cell is a periodic bicrystal of 114 atoms, with two equivalent boundaries about 16 Å apart. r²SCAN relaxed its atoms (to 0.01 eV/Å, from a shaken start in place of the program's test for saddles) and its third vector, with the other two held at r²SCAN's bulk lattice. The boundary's energy is the bicrystal's excess over the perfect crystal, on the same k-points in the plane. The work of separation is the energy to part one boundary into two faces in the same repeat, so it has no plastic work and no larger reconstruction. The faces are as the cut leaves them, and may keep part of the boundary. r²SCAN relaxed the faces on a coarser mesh, and their energy is on the bicrystal's. The values in HSE06 and PBEsol are single points on r²SCAN's structures, scaled evenly to each method's own bulk volume. The bicrystal's mesh has 5 k-points, a Gaussian smearing of 0.01 eV is extrapolated to none, and the smooth cutoff's middle is 450 eV in r²SCAN, 300 eV in HSE06 and 450 eV in PBEsol. The search for lower electronic states was on for these energies.", "search": "Potentials only proposed the structures. 3,902 trials, many with annealing, varied the grains' slide and the boundary's number of atoms, in repeats of up to 2 coincidence cells. Most ran on Tersoff's and Kumagai's potentials for silicon, scaled to this lattice, and the learned potential PET-MAD ranked the best. The first two searches, which were independent, ended on the same energy. r²SCAN relaxed 6 candidates, and this is the lowest that ended soundly, or the simplest within 0.003 J/m² plus 0.7% of it. The cut is the weakest that the potential found among 86 flat and wavy ones, with the two weakest compared in r²SCAN.", "lab_check": "Our energies of semiconductors' boundaries have no lab check, as we found no usable measurement in Si or Ge.", "our_tests": "These are of samples from all our crystals. Of 62 boundaries searched again, about three times as long and from other seeds, 4 fell by 3 to 5% in energy and no other by over 1%. In 30, grains 1.7 times as thick changed the energy by 1.3% on average (at most 6.5%), and the excess volume by 0.03 Å (10% of its mean). Relaxing 13 again, with no symmetry and the program's own tolerances and test for saddles, left 12 within 0.5%, while one grain of the other transformed. On six, VASP's r²SCAN was within 3% of our DFT code's in the work of separation, and in the energy within 4%, or 0.003 J/m² for a twin of 0.02.", "doubts": ["Its work of separation is an upper bound, as a larger repeat or a further search may find a weaker cut.", "Some of these results are doubtful; see the notes after them."], "geometry": {"disorientation_deg": 50.5, "lower_grain's_directions": {"x": "[1-10]", "y": "[-1 -1 -14]"}, "r²SCAN_lattice_constants_A": [5.677, 5.677, 5.677], "in_series": ["the misorientation of the (113) twin, on other planes through [1-10], at 70.5° (the plane's inclination to (113))"]}, "boundary_energy_J_m2": {"r²SCAN": 0.529, "HSE06": 0.523, "PBEsol": 0.452}, "work_of_separation_J_m2": {"r²SCAN": 1.93, "HSE06": 1.94, "PBEsol": 1.72}, "agreement": "The methods agree on the sign of the boundary's energy, and span 15% of r²SCAN's value. The methods agree on the sign of the work of separation, and span 11% of r²SCAN's value.", "r²SCAN_plain_faces": {"about": "r²SCAN relaxed the perfect crystal's slab, 14 Å thick or more and in its smallest repeat, at the flat cut on this plane that the potential found weakest. Where the grains' planes differ, it's the mean of their two slabs. The work to those faces is the work of that cleaving less the boundary's energy.", "work_of_cleaving_the_perfect_crystal_J_m2": 2.37, "work_of_separation_to_those_faces_J_m2": 1.84}, "r²SCAN_form": {"about": "A bond joins atoms within 3.07 Å. An atom is disturbed if its nearest shells, of twelve or more atoms, lie, as a root mean square, over a tenth of the shortest bond from their places in either grain. A hole's radius is the distance from its middle to the nearest nucleus. Counts are for one boundary.", "excess_volume_A3_per_A2": 0.13, "repeat_in_coincidence_cells": 1, "repeat's_area_A2": 80.2, "the_boundary's_plane_is": "no mirror or glide plane", "disturbed_atoms_per_nm2": 42.4, "net_bonds_missing_per_nm2": 0.0, "bonds_cut_in_separation_per_nm2": 8.7, "shortest_distances_A": {"bicrystal": {"Ge–Ge": 2.38}, "bulk": {"Ge–Ge": 2.46}}, "roomiest_hole's_radius_A": {"bicrystal": 2.83, "bulk": 2.46}}, "r²SCAN_sites": {"about": "The 12 most disturbed of the boundary's unlike sites, and then the bulk's.", "columns": ["element", "height_over_the_boundary_A", "in_each_repeat", "bonds", "shortest_bond_A", "mean_bond_A", "voronoi_volume_A3", "bader_charge_e"], "rows": [["Ge", 0.04, 1, 4, 2.4, 2.45, 22.6, 0.02], ["Ge", -1.35, 1, 4, 2.4, 2.49, 22.7, 0.0], ["Ge", -0.89, 1, 4, 2.43, 2.45, 23.0, -0.01], ["Ge", 0.99, 1, 4, 2.44, 2.46, 23.3, 0.0], ["Ge", 1.65, 1, 4, 2.43, 2.46, 23.2, 0.01], ["Ge", -1.16, 1, 4, 2.38, 2.44, 22.5, 0.0], ["Ge", 1.52, 1, 4, 2.45, 2.46, 23.0, -0.02], ["Ge", -0.33, 1, 4, 2.45, 2.46, 23.6, -0.01], ["Ge", -0.45, 1, 4, 2.38, 2.41, 22.4, -0.02], ["Ge", -3.08, 1, 4, 2.4, 2.44, 22.3, -0.02], ["Ge", 3.7, 1, 4, 2.43, 2.44, 22.5, -0.03], ["Ge", 2.54, 1, 4, 2.47, 2.54, 26.1, 0.01], ["Ge", "bulk", null, 4, 2.46, 2.46, 22.9, 0.0]]}, "band_edges_eV": {"about": "The bicrystal's levels are of its sampled k-points alone, which can miss their extremes by tenths of an eV, and a level within about 0.05 eV of an edge can't be told from it. The grains' edges are the perfect crystal's, aligned by the potentials at the atoms in their middles, and where the grains differ, the edge nearer to midgap is taken, and their offset alone narrows the cell's gap. A level beyond its edge, or a gap wider than the crystal's, comes from that sampling or the thin grains, and means only that no level was found in the gap there.", "r²SCAN": {"gap": 0.39, "the_perfect_crystal's_gap": 0.35, "highest_filled_level_over_the_valence_edge": -0.17, "lowest_empty_level_over_the_conduction_edge": -0.11}, "HSE06": {"gap": 0.7, "the_perfect_crystal's_gap": 0.71, "highest_filled_level_over_the_valence_edge": -0.18, "lowest_empty_level_over_the_conduction_edge": -0.17}}, "r²SCAN_other_forms": [{"repeat_in_coincidence_cells": 2, "boundary_energy_J_m2": 0.529, "excess_volume_A3_per_A2": 0.23}, {"repeat_in_coincidence_cells": 1, "boundary_energy_J_m2": 0.54, "excess_volume_A3_per_A2": 0.02}], "r²SCAN_structure": {"about": "The relaxed bicrystal, in Cartesian Å. One boundary lies at z = 16.39, and the other at about 1.", "cell": [[4.014, 0.0, 0.0], [-2.007, 19.969, 0.0], [1.558, -5.937, 32.787]], "atoms": ["Ge 2.06 12.90 0.44", "Ge -1.41 19.38 0.56", "Ge 0.03 14.37 0.76", "Ge 0.12 8.03 0.93", "Ge 2.23 4.61 1.05", "Ge 0.23 3.31 1.48", "Ge 2.13 6.88 1.76", "Ge 0.67 19.11 1.95", "Ge 2.06 11.36 2.43", "Ge 0.06 9.95 2.45", "Ge -0.33 15.56 2.96", "Ge 1.58 17.04 3.18", "Ge 0.23 2.26 3.67", "Ge 2.25 0.85 3.67", "Ge 2.07 7.12 4.20", "Ge 0.06 8.51 4.46", "Ge 1.90 12.55 4.62", "Ge -0.14 13.95 4.85", "Ge 1.97 18.01 5.43", "Ge 1.99 -0.56 5.60", "Ge 0.11 3.77 5.65", "Ge 2.11 5.21 5.78", "Ge -0.03 9.65 6.57", "Ge 1.96 11.05 6.60", "Ge -0.03 15.04 7.09", "Ge 1.99 16.43 7.27", "Ge 2.01 0.82 7.59", "Ge 0.01 2.25 7.62", "Ge 2.04 6.44 7.96", "Ge 0.03 7.83 8.21", "Ge 1.98 12.14 8.79", "Ge -0.04 13.53 9.03", "Ge 1.99 17.72 9.37", "Ge 2.01 -0.82 9.41", "Ge 0.02 3.54 9.72", "Ge 2.03 4.93 9.91", "Ge 0.05 8.92 10.40", "Ge 2.04 10.32 10.42", "Ge -0.10 14.76 11.21", "Ge 1.89 16.20 11.34", "Ge 2.02 0.56 11.39", "Ge 4.06 1.95 11.56", "Ge 2.15 6.02 12.14", "Ge 0.11 7.42 12.37", "Ge 1.95 11.46 12.53", "Ge -0.07 12.85 12.79", "Ge 1.76 -0.85 13.32", "Ge 3.78 -2.26 13.32", "Ge 0.43 2.93 13.81", "Ge 2.34 4.41 14.03", "Ge 1.94 10.02 14.54", "Ge -0.05 8.61 14.57", "Ge 1.34 0.86 15.05", "Ge -0.12 13.09 15.23", "Ge 1.77 16.66 15.51", "Ge -0.23 15.36 15.94", "Ge 1.89 11.94 16.07", "Ge 1.98 5.60 16.23", "Ge 3.41 0.59 16.44", "Ge -0.05 7.07 16.55", "Ge 3.64 -1.66 17.38", "Ge 1.80 3.81 17.92", "Ge 3.77 2.37 18.04", "Ge -0.28 15.29 18.35", "Ge 1.81 11.82 18.52", "Ge 1.66 -2.26 18.67", "Ge -0.16 8.20 18.94", "Ge 1.74 14.20 19.20", "Ge -0.20 10.69 19.38", "Ge 1.76 4.91 20.10", "Ge 1.84 7.34 20.12", "Ge 3.79 1.68 20.42", "Ge 1.75 -1.78 21.04", "Ge 3.77 4.00 21.16", "Ge 1.78 0.65 21.38", "Ge 1.78 14.67 21.60", "Ge -0.21 11.18 21.85", "Ge 3.77 -2.84 21.99", "Ge -0.23 13.60 22.51", "Ge 1.80 7.79 22.58", "Ge 1.80 10.22 22.89", "Ge 3.78 4.40 23.52", "Ge 3.80 6.82 23.67", "Ge 1.79 1.01 23.83", "Ge 3.79 -2.44 24.42", "Ge 1.78 3.39 24.47", "Ge 3.79 0.00 24.83", "Ge -0.23 14.03 24.95", "Ge 1.79 10.65 25.31", "Ge 1.79 -3.50 25.36", "Ge 1.78 13.02 25.94", "Ge 3.78 7.21 26.11", "Ge 3.80 9.63 26.26", "Ge 1.77 3.81 26.89", "Ge 1.76 6.24 27.20", "Ge 3.79 0.43 27.27", "Ge 1.80 -3.09 27.79", "Ge 3.77 2.85 27.92", "Ge 1.79 -0.64 28.18", "Ge 1.78 13.39 28.40", "Ge 3.81 10.03 28.62", "Ge 3.82 -4.16 28.74", "Ge -0.23 12.35 29.36", "Ge 1.73 6.69 29.66", "Ge 1.80 9.12 29.68", "Ge 3.76 3.34 30.40", "Ge 1.83 -0.17 30.58", "Ge 3.72 5.84 30.84", "Ge 3.91 -3.68 31.11", "Ge 1.76 2.21 31.26", "Ge 3.85 -1.26 31.43", "Ge -0.21 11.66 31.74", "Ge 1.77 10.22 31.86", "Ge 1.93 -4.28 32.40"]}, "notes_on_the_results": {"doubts": ["Few or none of the search's random starts led straight to this form, so a lower one may well exist.", "The grains are distorted even in their middles (an atom's neighbours lie up to 0.20 Å from their places), so the two boundaries interact. ", "Its other forms may differ from it only in their grains' thickness."]}, "run_times": ["search for the boundary's low forms, on Tersoff's potential for silicon (in LAMMPS) and the learned potential PET-MAD, 2 runs: 1,213 to 1,595 s each on 16 vCPUs (Intel Xeon).", "search for the boundary's low forms, on Kumagai's potential for silicon (in LAMMPS) and the learned potential PET-MAD, 2 runs: 1,258 to 1,539 s each on 16 vCPUs (AMD EPYC, Intel Xeon).", "r²SCAN relaxation of the bulk, in our DFT code (2 atoms): 6 s on 16 vCPUs (AMD EPYC).", "r²SCAN relaxation of one form of the boundary, with single points of it and of the perfect crystal, in our DFT code, 3 runs (220 to 232 atoms): 342 to 407 s each on 32 vCPUs (Intel Xeon).", "r²SCAN relaxation of one form of the boundary, with single points of it and of the perfect crystal, in our DFT code, 3 runs (114 atoms): 200 to 297 s each on 16 vCPUs (Intel Xeon).", "r²SCAN single points of the bicrystal and the perfect crystal, in our DFT code (114 atoms): 1,229 s on 16 vCPUs (Intel Xeon).", "search for the weakest cut, on the learned potential PET-MAD (114 atoms): 165 s on 16 vCPUs (AMD EPYC).", "r²SCAN relaxation and single point of the cleaved cell, in our DFT code, 2 runs (114 atoms): 3,086 to 3,824 s each on 16 vCPUs (Intel Xeon).", "HSE06 relaxation of the bulk, in our DFT code (2 atoms): 26 s on 16 vCPUs (AMD EPYC).", "HSE06 single points of the bicrystal and the perfect crystal, in our DFT code (114 atoms): 77 s on one H100.", "HSE06 single point of the cleaved cell, in our DFT code (114 atoms): 95 s on one H100.", "PBEsol relaxation of the bulk, in our DFT code (2 atoms): 5 s on 16 vCPUs (AMD EPYC).", "PBEsol single points of the bicrystal and the perfect crystal, in our DFT code (114 atoms): 17 s on one H100.", "PBEsol single point of the cleaved cell, in our DFT code (114 atoms): 25 s on one H100.", "r²SCAN single points of the bicrystal and the perfect crystal, in our DFT code, 2 runs (114 to 228 atoms): 30 s each on one H100.", "search for the perfect crystal's weakest flat cut, on the learned potential PET-MAD (50 atoms): 60 s on 8 vCPUs (AMD EPYC).", "r²SCAN relaxation and single point of the cleaved cell, in our DFT code, 2 runs (50 atoms): 17 to 22 s each on one H100."]}